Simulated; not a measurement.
{"material": "Fm-3m BaF₂(110) on Pn-3m Cu₂O(110)", "family": "junctions of semiconductors and insulators", "design": {"substrate": "Cu2O", "film": "BaF2", "fit": 1}, "method": "One abrupt interface between two stoichiometric slabs in vacuum, at 0 K, with the film strained to the substrate. Indices are on the axes of each space group's standard setting. Each crystal was relaxed beforehand in r²SCAN+rVV10 in VASP. The learned potential PET-MAD ranked its faces and endings, and with D3 chose the arrangement, and but for magnetic metals and some other magnets set the film's thinning and inner displacements and each slab's far face, which DFT holds as they are. r²SCAN+rVV10 in our DFT code (PAW, 480 eV, dipole correction) relaxed up to 6 Å on each side of the interface, and the same atoms of each slab alone, for up to three pairs of endings. The values are those of the pair with the highest work of separation less the cost of its two cuts, which is the potential's less what the bare slabs gain in DFT. That pair's bare substrate is then looked up in a table, made once beforehand, of the slabs that this library's calculations relaxed for the same cut of that face. The lowest in the same cell and on the same k-mesh is taken, unless one on another mesh, or in a smaller cell that tiles this one, is clearly lower. Any with more paired anions is passed over. The table's slab is run as it stands, in this cell and on this k-mesh, and here it's 0.18 J/m² lower than the search's own. So the work of separation, the substrate's bare levels and the dipole are that slab's. The bare film is the search's own, and may not be its lowest. The field that carries the joined cell's band edges to the interface is still fitted with the search's own slab. Band edges are those of the unstrained bulk crystals in HSE06, plus any spin–orbit shift, lined up by the atoms' potentials in each slab's middle, and followed to the interface along any field there. The spin–orbit shifts of Cu₂O and BaF₂ are from r²SCAN in VASP.", "check_against_measurements": {"summary": "The valence offsets were compared with published measurements on 103 pairs, whatever face was measured, and the conduction offsets on 40, many of them derived from measured gaps. They were 0.91 and 0.93 eV off (root mean square). Half of the valence offsets were within 0.38 eV, but 19 missed by over 1 eV, and the worst by 3.9 eV. Sorted afterwards, those with a face that is said to be made neutral by a partly filled plane, or with a warning of a field, did no better than predicting no change, and those with a gap of over 6 eV were about 1.2 eV off. The work and the dipole are unchecked. About a fifth of the library was added after this comparison: most of its magnets, ordered alloys and semimetals, every crystal of over 24 atoms, and those with Pr, Nd or a noble gas.", "properties": {"valence offset": {"bar": "missed, with a mean error in a change of 0.92 eV, against a bar of 0.35 and 1.76 for predicting no change", "least_change_taken_as_resolved": "0.95 eV"}, "conduction offset": {"bar": "missed, with a mean error in a change of 0.70 eV, against a bar of 0.35 and 1.42 for predicting no change", "least_change_taken_as_resolved": "0.95 eV"}}}, "known_limit": "Our DFT code often warns that a k-mesh, which is shifted off Γ, lacks the crystal's symmetry. For 107 bulk crystals with that warning, the HSE06 gaps were within 0.1 eV of VASP's. Its effect on the slabs is untested.", "warnings": ["Nothing tests how far the two crystals would react in time, or whether this interface could be grown. Other faces, endings or oxygen contents can give very different values."], "caution": "Some of these results are doubtful; see the notes after them.", "substrate": {"formula": "Cu2O", "space_group": "Pn-3m", "lattice_lengths_A": [4.24, 4.24, 4.24], "face": "(110)", "cells_in_the_ending": 1, "outer_planes_before_relaxing": "Cu, Cu₂O₂ at 1.5 Å, Cu₂ at 3.0 Å (the cut goes through a plane of Cu₂, and leaves it partly filled, with Cu)", "on_the_relaxed_bare_face": "each element's outermost atom lies at a depth of 0.0 Å for Cu and 0.4 Å for O", "hse06_gap_eV": 1.95, "r2scan_rvv10_gap_without_spin_orbit_coupling_eV": 0.79, "spin_orbit_coupling_included": true, "bare_ionisation_energy_eV": 5.28, "bare_electron_affinity_eV": 3.33}, "film": {"formula": "BaF2", "space_group": "Fm-3m", "lattice_lengths_A": [6.155, 6.155, 6.155], "face": "(110)", "cells_in_the_ending": 1, "outer_planes_before_relaxing": "BaF₂, BaF₂ at 2.2 Å", "on_the_relaxed_bare_face": "each element's outermost atom lies at a depth of 0.0 Å for F and 0.1 Å for Ba", "note": "The lattice lengths are the unstrained crystal's, and the bare levels the strained film's.", "hse06_gap_eV": 8.83, "r2scan_rvv10_gap_without_spin_orbit_coupling_eV": 7.31, "spin_orbit_coupling_included": true, "bare_ionisation_energy_eV": 8.27, "bare_electron_affinity_eV": -0.56}, "fit": "1 cell of BaF₂(110) on 1 of Cu₂O(110), with [1-10] along [001], in 25.4 Å² and 75 atoms; the film is strained by −2.6% and −2.6% in the plane and +2.4% along its normal", "values": {"valence_offset_eV": null, "conduction_offset_eV": null, "work_of_separation_J_per_m2": null, "shortest_distance_across_A": 2.08, "interface_dipole_eV": -1.76, "alignment": null}, "standard_errors": {}, "definitions": {"valence_offset_eV": "The film's valence edge less the substrate's.", "conduction_offset_eV": "The film's conduction edge less the substrate's.", "work_of_separation_J_per_m2": "The energy to part the interface into two relaxed slabs, with the film still strained.", "shortest_distance_across_A": "The shortest distance between an atom of the substrate and one of the film.", "interface_dipole_eV": "How far joining raises the film's levels against the substrate's, from where a common vacuum level puts them."}, "search": ["Cu₂O ends, before relaxing and in one cell of its face, in Cu, Cu₂O₂ at 1.5 Å, Cu₂ at 3.0 Å (the cut goes through a plane of Cu₂, and leaves it partly filled, with Cu)", "BaF₂ ends, before relaxing and in one cell of its face, in BaF₂, BaF₂ at 2.2 Å"], "other_endings": [], "bonding": "shortest distance across 2.08 Å (F–Cu, the film's atom first); contacts within 1.17 times their covalent radii and 0.7 Å of both atoms' shortest: F–Cu 7.9 per nm² at 2.08–2.13 Å, Ba–O 3.9 per nm² at 2.94 Å, Ba–Cu 7.9 per nm² at 3.32–3.33 Å", "structure": {"cell_A": [[4.24, 0.0, 0.0], [0.0, 5.996, 0.0], [0.0, 0.0, 56.0]], "symbols": "Cu Cu Cu O O Cu Cu Cu Cu O O Cu Cu Cu Cu O O Cu Cu Cu Cu O O Cu Cu Cu Cu O O Cu Cu Cu Cu O O Cu Cu Cu Cu O O Cu Cu Cu Cu O O Cu Ba F F Ba F F Ba F F Ba F F Ba F F Ba F F Ba F F Ba F F Ba F F", "substrate_atoms": 48, "positions_from_the_learned_potential_A": [[1.82, 3.0, 7.06], [3.36, 4.6, 7.87], [3.36, 1.41, 7.87], [0.05, 3.0, 7.71], [2.24, 0.0, 7.74], [1.14, 0.0, 9.19], [0.92, 3.0, 9.37], [3.24, 1.52, 10.73], [3.24, 4.49, 10.72], [0.05, 0.01, 10.69], [2.15, 3.0, 10.75], [1.06, 3.0, 12.21], [1.06, 0.0, 12.21], [3.18, 4.5, 13.71], [3.18, 1.5, 13.71], [0.0, 3.0, 13.71], [2.12, 0.0, 13.71], [1.06, 0.0, 15.21], [1.06, 3.0, 15.21], [3.18, 1.5, 16.7], [3.18, 4.5, 16.7], [0.0, 0.0, 16.7], [2.12, 3.0, 16.7], [1.06, 3.0, 18.2], [1.06, 0.0, 18.2], [3.18, 4.5, 19.7], [3.18, 1.5, 19.7], [0.0, 3.0, 19.7], [2.12, 0.0, 19.7], [1.06, 0.0, 21.2], [1.06, 3.0, 21.2], [3.18, 1.5, 22.7], [3.18, 4.5, 22.7], [0.0, 0.0, 22.7], [2.12, 3.0, 22.7], [1.06, 3.0, 24.2], [1.06, 0.0, 24.2], [3.2, 4.5, 25.66], [3.21, 1.49, 25.67], [0.02, 3.0, 25.7], [2.13, 0.0, 25.67], [1.05, 5.99, 27.17], [1.06, 2.99, 27.22], [3.12, 1.47, 28.36], [3.11, 4.5, 28.38], [4.23, 5.98, 28.67], [2.11, 2.98, 28.71], [1.54, 0.02, 29.78], [0.24, 2.98, 48.86], [2.36, 1.53, 48.94], [2.36, 4.42, 48.93], [2.36, 5.98, 46.8], [0.24, 4.43, 46.74], [0.24, 1.53, 46.74], [0.24, 2.98, 44.5], [2.36, 1.44, 44.52], [2.36, 4.52, 44.52], [2.36, 5.98, 42.27], [0.24, 4.45, 42.27], [0.24, 1.52, 42.27], [0.24, 2.98, 40.04], [2.36, 1.45, 40.05], [2.36, 4.52, 40.04], [2.36, 5.98, 37.82], [0.24, 4.45, 37.82], [0.24, 1.52, 37.82], [0.24, 2.98, 35.59], [2.36, 1.46, 35.56], [2.36, 4.51, 35.56], [2.36, 5.98, 33.39], [0.24, 4.42, 33.26], [0.24, 1.55, 33.25], [0.23, 2.99, 31.04], [2.32, 1.36, 31.11], [2.32, 4.6, 31.12]], "relaxed_positions_A": [[1.82, 3.0, 7.06], [3.36, 4.6, 7.87], [3.36, 1.41, 7.87], [0.05, 3.0, 7.71], [2.24, 0.0, 7.74], [1.14, 0.0, 9.19], [0.92, 3.0, 9.37], [3.24, 1.52, 10.73], [3.24, 4.49, 10.72], [0.05, 0.01, 10.69], [2.15, 3.0, 10.75], [1.06, 3.0, 12.21], [1.06, 0.0, 12.21], [3.18, 4.5, 13.71], [3.18, 1.5, 13.71], [0.0, 3.0, 13.71], [2.12, 0.0, 13.71], [1.06, 0.0, 15.21], [1.06, 3.0, 15.21], [3.18, 1.5, 16.7], [3.18, 4.5, 16.7], [0.0, 0.0, 16.7], [2.12, 3.0, 16.7], [1.06, 3.0, 18.2], [1.06, 0.0, 18.2], [3.18, 4.5, 19.7], [3.18, 1.5, 19.7], [0.0, 3.0, 19.7], [2.12, 0.0, 19.7], [1.06, 0.0, 21.2], [1.06, 3.0, 21.2], [3.18, 1.5, 22.7], [3.18, 4.5, 22.7], [0.0, 0.0, 22.7], [2.12, 3.0, 22.7], [1.06, 3.0, 24.2], [1.06, 0.0, 24.2], [3.2, 4.5, 25.67], [3.2, 1.49, 25.67], [0.02, 3.0, 25.7], [2.13, -0.0, 25.68], [1.04, 5.99, 27.18], [1.06, 2.99, 27.23], [3.11, 1.47, 28.38], [3.1, 4.51, 28.39], [4.22, 5.98, 28.7], [2.11, 2.99, 28.72], [1.54, 0.02, 29.78], [0.24, 2.98, 48.86], [2.36, 1.54, 48.94], [2.36, 4.42, 48.93], [2.36, 5.98, 46.8], [0.24, 4.44, 46.74], [0.24, 1.53, 46.74], [0.24, 2.98, 44.49], [2.36, 1.44, 44.52], [2.36, 4.52, 44.52], [2.36, 5.98, 42.27], [0.24, 4.45, 42.27], [0.24, 1.52, 42.27], [0.24, 2.98, 40.04], [2.36, 1.45, 40.04], [2.36, 4.52, 40.04], [2.36, 5.98, 37.81], [0.24, 4.45, 37.82], [0.24, 1.52, 37.81], [0.24, 2.99, 35.56], [2.36, 1.46, 35.59], [2.36, 4.52, 35.59], [2.36, 5.98, 33.38], [0.24, 4.42, 33.29], [0.24, 1.55, 33.29], [0.25, 2.99, 31.0], [2.33, 1.37, 31.16], [2.32, 4.59, 31.17]], "largest_force_eV_per_A": 0.024}, "notes_on_the_results": {"warnings": ["Cu₂O's bare levels, and so the dipole, are those of its partly filled plane, and may be far from a real surface's. So may the line-up, where the crystals hardly bond.", "Alone, the slab of Cu₂O has rearranged, moving an atom of Cu by 1.8 Å. Its bare levels are that slab's, and the work is measured against it.", "The method joins the film to the table's slab again only where under 0.5 J/m² of work is left, so this joined cell is the search's own, and may not be the lowest. A lower one would have a higher work, and could have another line-up and dipole.", "The comparison with measurements had each search's own bare slabs and joined cell, so it doesn't test a work that is found this way."], "why_null": "Values of work_of_separation_J_per_m2, valence_offset_eV, conduction_offset_eV and alignment that aren't known to be sound are left out."}, "run_times": ["structure search with the learned potential PET-MAD and D3 (75 atoms): 142 s on 16 vCPUs (AMD EPYC).", "r²SCAN+rVV10 potentials and edges of a bulk crystal in our DFT code, 2 runs (3 to 6 atoms): 6 to 10 s each on 16 vCPUs (AMD EPYC).", "HSE06 band edges of a bulk crystal in our DFT code, 2 runs (3 to 6 atoms): 6 to 9 s each on 16 vCPUs (AMD EPYC).", "r²SCAN+rVV10 relaxation of a slab in our DFT code, 3 runs (27 to 75 atoms): 23 to 420 s each on 16 vCPUs (AMD EPYC).", "r²SCAN+rVV10 single point of a slab in our DFT code, 3 runs (27 to 75 atoms): 13 to 374 s each on 16 vCPUs (AMD EPYC, Intel Xeon).", "r²SCAN+rVV10 single point of the table's slab in our DFT code (48 atoms): 32 s on 16 vCPUs (AMD EPYC).", "HSE06 band edges of Cu₂O, at listed points and over the zone, in our DFT code (6 atoms): 9 s on 16 vCPUs (AMD EPYC).", "HSE06 band edges of BaF₂, at listed points and over the zone, in our DFT code (3 atoms): 8 s on 16 vCPUs (Intel Xeon)."]}